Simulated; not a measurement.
{"title": "Diffusion of Ti through WC, as an interstitial", "series": ["Guests in WC, between the sites", "Ti in conducting carbides, between the sites"], "method": "Plane-wave PAW DFT in our DFT code, in a neutral periodic cell of the ideal crystal, of fixed size, at 0 K, with no zero-point energy or spin–orbit coupling. The learned potential PET-OMat-S 1.0 proposed starting structures, and gives none of the values. r²SCAN relaxed them with quicker settings: a 2×2×2 k-mesh, a smearing of 0.2 eV, coarser grids, larger cores for a host's late metals, and plane waves that fade out around 390 eV. r²SCAN's energies are single points at those structures, on a 6×6×6 mesh (interpolated from a coarser one) with that cutoff at 390 eV and a search for lower electronic and magnetic states, and are extrapolated from a smearing of 0.1 eV to none. PBEsol, RPBE and optB86b-vdW gave single points on the coarse mesh, with spin only where r²SCAN has moments and with those structures stretched to each one's own lattice, and take r²SCAN's correction for the mesh. ", "search": "The potential found 10 forms and tried 67 paths between them. r²SCAN then made 20 relaxations, screened the saddles that could matter by single points, and made 13 climbing-image elastic bands, from bent starts. No saddle's vibrations were calculated. The search lets the guest push out a host atom that stays near, but adds no other defect to the ideal crystal. This is diffusion through the perfect lattice, while in a real film grain boundaries are often much faster.", "definitions": "The migration barrier is the highest saddle of the lowest path found on which the guest can travel without end, over the defect's lowest form. The highest saddle over the guest's own element is the solution energy plus the barrier. The guest comes from hexagonal close-packed Ti. The host's formation energy takes its carbon from diamond. A relaxation volume is by how much the defect would swell the crystal at a fixed shape (which the bulk modulus also assumes), and directions are on the conventional cell's three axes.", "known_errors": "Interstitials' barriers in compounds haven't been checked against measurements. In tests, a final mesh 1.6 times as dense moved 9 barriers by 0.01 eV on average (0.4% of their size, and 0.03 eV at most), and 21 vacancies' formation energies by 0.03 eV on average (1.4% of their size, and 0.13 eV at most). Cells of twice the size moved 14 barriers by 0.09 eV on average (3.0% of their size, and 0.39 eV at most), and 12 vacancies' formation energies by 0.07 eV on average (2.3% of their size, and 0.29 eV at most). VASP in our DFT code's place moved 7 barriers by 0.01 eV on average (0.3% of their size, and 0.02 eV at most), and 4 vacancies' formation energies by 0.01 eV on average (0.3% of their size, and 0.02 eV at most). The search can miss a lower path or form. Of 53 routes that a test searched again, twice as hard and with other potentials, 4 ended with a saddle or a resting form over 0.1 eV lower, and 2 with one that much higher, by up to 23% of the barrier. ", "host": {"name": "WC", "structure": "WC type", "space_group": "P-6m2 (187)", "r²SCAN lattice constants, Å": [2.913, 2.913, 2.836], "r²SCAN bulk modulus, GPa": 404, "supercell": "128 sites, at least 11.34 Å from their images", "formation energy, eV per atom": {"r²SCAN": -0.23, "PBEsol": -0.25, "RPBE": -0.2, "optB86b-vdW": -0.25}, "r²SCAN mean Bader charges, e": {"W": 1.49, "C": -1.49}, "r²SCAN chemical potentials, in eV from the pure elements'": {"W-rich": {"W": 0.0, "C": -0.46}, "C-rich": {"W": -0.46, "C": 0.0}}}, "values": {"migration barrier, eV": {"r²SCAN": 1.81, "PBEsol": 1.71, "RPBE": 1.71, "optB86b-vdW": 1.71}, "solution energy, eV": {"r²SCAN": 9.65, "PBEsol": 9.19, "RPBE": 9.35, "optB86b-vdW": 9.21}, "highest saddle over the guest's own element, eV": {"r²SCAN": 11.46, "PBEsol": 10.9, "RPBE": 11.06, "optB86b-vdW": 10.93}, "directions": "That barrier is for travel within the (0 0 1) plane or any equivalent.", "migration barrier in all three dimensions (an upper bound), eV": {"r²SCAN": 2.42, "PBEsol": 2.98, "RPBE": 2.6, "optB86b-vdW": 2.69}, "agreement": "r²SCAN, PBEsol, RPBE and optB86b-vdW put the migration barrier from 1.71 to 1.81 eV, a spread of 6% of r²SCAN's value."}, "rates": {"about": "Each is log₁₀ of a rate in s⁻¹, as ν exp(−E/kT) with that functional's energy. ν is 9 THz, the frequency in a sine-shaped well of the limiting hop's r²SCAN height, length and mass. That leaves out the entropy and the number of equivalent hops, which can add two or more decades, and an error of 0.1 eV is 0.75 decades at 400 °C.", "one interstitial's passages over the highest saddle": {"100 °C": {"r²SCAN": -11.5, "PBEsol": -10.1, "RPBE": -10.1, "optB86b-vdW": -10.2}, "400 °C": {"r²SCAN": -0.6, "PBEsol": 0.2, "RPBE": 0.2, "optB86b-vdW": 0.1}, "800 °C": {"r²SCAN": 4.5, "PBEsol": 4.9, "RPBE": 4.9, "optB86b-vdW": 4.9}}}, "the lowest form, in r²SCAN": {"form": "The guest lies off the sites, 0.87 Å from the nearest. Empty or shared site: C (0.9 Å from the guest). An atom of C (2.1 Å from the guest) lies off the sites, 1.59 Å from an atom of C.", "guest's nearest atoms' distances, Å": {"C": [2.08, 2.22, 2.23], "W": [2.28, 2.28, 2.32, 2.32]}, "guest's Bader charge, e": 0.86, "guest's Bader volume, Å³": 8.2, "guest's moment, μB": 0.0, "relaxation volume, Å³": 15.9, "atoms around the guest (x y z from it, Å)": "C 1.49 -1.45 0.00; C -1.50 1.64 0.00; C 1.49 1.66 0.00; W -1.67 -0.02 -1.54; W -1.67 -0.02 1.54; W 1.68 0.05 -1.59; W 1.68 0.05 1.59; W -0.01 2.49 -1.42; W -0.01 2.49 1.42; W -0.01 -2.54 -1.42; W -0.01 -2.54 1.42; C -0.01 -0.86 -2.83; C -0.01 -0.86 2.83; C -2.99 -0.88 0.00; C 2.98 -0.92 0.00"}, "the highest saddle, in r²SCAN": {"on a hop in which": "the guest moves 1.51 Å", "guest's nearest atoms' distances, Å": {"C": [2.15, 2.45, 2.45], "W": [2.18, 2.18, 2.56, 2.56, 2.56, 2.56]}, "guest's Bader charge, e": 0.91, "guest's Bader volume, Å³": 8.3, "guest's moment, μB": 0.0, "relaxation volume, Å³": 16.1, "atoms around the guest (x y z from it, Å)": "C 1.87 -1.07 0.00; W -1.20 0.70 -1.68; W -1.20 0.70 1.68; C -2.44 -0.22 0.00; C -1.03 2.23 0.00; W 0.48 -2.04 -1.48; W 0.48 -2.04 1.48; W 2.00 0.61 -1.48; W 2.00 0.61 1.48; C 0.45 -0.26 -2.86; C 0.45 -0.26 2.86; C -0.97 -2.78 0.00; C 1.92 2.23 0.00; C 3.39 -0.28 0.00; C 1.94 -2.80 0.00; W -2.46 -1.93 -1.42; W 0.45 3.10 -1.42; W -2.46 -1.93 1.42; W 0.45 3.10 1.42"}, "path": {"about": "Energies here are r²SCAN's with the quicker settings, over form A, which is the lowest with the final ones. These hops can be repeated without end, and each round advances the guest by 2.91 Å along [1 1 0] on average.", "forms": {"A": {"energy, eV": 0.0, "form": "The guest lies off the sites, 0.87 Å from the nearest. Empty or shared site: C (0.9 Å from the guest). An atom of C (2.1 Å from the guest) lies off the sites, 1.59 Å from an atom of C."}, "B": {"energy, eV": 0.83, "form": "The guest lies off the sites, 1.67 Å from the nearest."}}, "hops": [{"from": "A", "to": "B", "in which": "an atom of C moves 1.52 Å", "top, eV": 1.48}, {"from": "B", "to": "A", "in which": "an atom of C moves 1.52 Å", "top, eV": 1.48}, {"from": "A", "to": "A", "in which": "the guest moves 1.51 Å", "top, eV": 1.84}]}, "run_times": ["r²SCAN relaxation of the perfect supercell, in our DFT code (128 atoms): 47 s on 16 vCPUs (AMD EPYC).", "r²SCAN single points at the full cutoff, on the fine mesh with a search for lower electronic states, and on the coarse mesh, in our DFT code, 4 runs (128 to 129 atoms): 508 to 4,815 s each on 16 vCPUs (AMD EPYC, Intel Xeon).", "single points in PBEsol, RPBE, optB86b-vdW, in our DFT code, 2 runs (128 to 129 atoms): 96 to 5,787 s each on 8 vCPUs (AMD EPYC, Intel Xeon).", "relaxations of a reference crystal or molecule in each functional, in our DFT code, 8 runs (1 to 8 atoms): 4 to 17 s each on 8 vCPUs (AMD EPYC).", "a search for forms and paths with the learned potential PET-OMat-S 1.0, which only proposes structures (129 atoms): 650 s on 8 vCPUs (Intel Xeon).", "a stretch of the search for the lowest path, which is many r²SCAN relaxations and elastic bands, in our DFT code, 10 runs (129 atoms): 4 to 10,047 s each on 16 vCPUs (AMD EPYC, Intel Xeon).", "single points in HSE06, in our DFT code (129 atoms): 78 s on one H100."]}